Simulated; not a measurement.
{"material": "P-62m TaN(10-10) on F-43m InSb(110)", "family": "metals on semiconductors and insulators", "design": {"substrate": "InSb", "film": "TaN", "fit": 1}, "method": "One abrupt interface between two stoichiometric slabs in vacuum, at 0 K, with the film strained to the substrate. Indices are on the axes of each space group's standard setting. Each crystal was relaxed beforehand in r²SCAN+rVV10 in VASP. The learned potential PET-MAD ranked its faces and endings, and with D3 chose the arrangement, and but for magnetic metals and some other magnets set the film's thinning and inner displacements and each slab's far face, which DFT holds as they are. r²SCAN+rVV10 in our DFT code (PAW, 480 eV, dipole correction) relaxed up to 6 Å on each side of the interface, and the same atoms of each slab alone, for up to three pairs of endings. The values are those of the pair whose joined cell has the lowest energy in that DFT, once their unlike far faces are allowed for. The joined cells have the same atoms, and what one far face costs more than another is taken from single points of the same method, on slabs as wide as one repeat of the ending, which have those far faces, as the potential relaxed them, under the same top. Band edges are those of the unstrained bulk crystals in HSE06, plus any spin–orbit shift, lined up by the atoms' potentials in each slab's middle, and followed to the interface along any field there. The spin–orbit shifts of InSb are HSE06's own, on that build. They're how far the whole zone's edges move, against the mean potential, when the coupling is turned on.", "check_against_measurements": {"summary": "The barriers were compared with published measurements on 249 pairs, whatever face was measured and with a pair's two barriers related by its measured gap, and were 0.45 eV off for electrons and 0.53 for holes (root mean square), with the largest misses on wide gaps. Their differences between two substrates under one metal beat predicting none, though for electrons only narrowly without the gaps of over 5 eV, but those between two metals on one substrate didn't: they were 0.44 eV off against 0.38, though 70% of those measured at 0.2 eV or more had the right sign. The works were compared with those of 62 pairs, mostly from liquid drops on ceramics or glass and then raised by 28% (the median by which the solid metals' calculated surface energies exceed their liquids' measured surface tensions), and were 0.76 J/m² too high on average, most of all on nitrides, SiC and diamond, and their differences were worse than predicting none (1.04 against 0.54 J/m²). The dipole is unchecked. Where two metals' barriers were calculated to differ by 0.65 eV or more, the measured difference was typically a third of that, so a ranking of metals is the calculation's, and may not hold in real contacts. The 25 electron barriers that were calculated at 0.6 eV or less, with 1.5 eV or more for holes, were 0.5 eV too low on average. About a fifth of the library was added after this comparison: most of its magnets, ordered alloys and semimetals, every crystal of over 24 atoms, and those with Pr, Nd or a noble gas. Eleven electron barriers with those metals, seven of them Cr's, were then 0.77 eV off, or 0.43 without Cr on BN, which was 2.2 eV too low. Three more were stopped unfinished.", "properties": {"electron barrier": {"bar": "missed, with an error in a change of substrate of 0.63 eV, against a bar of 0.40 and 1.31 for predicting no change", "least_change_taken_as_resolved": "0.65 eV"}, "hole barrier": {"bar": "missed, with an error in a change of substrate of 0.80 eV, against a bar of 0.40 and 1.71 for predicting no change", "least_change_taken_as_resolved": "0.8 eV"}}, "failed": {"a barrier's change between two metals on one substrate": "an error of 0.44 eV, against a bar of 0.40 and 0.38 for predicting no change", "work of separation": "an error in a change of 1.04 J/m², against a bar of 0.45 and 0.54 for predicting no change"}}, "known_limit": "Against measurements of liquid metals on crystals with a gap, this method's works of separation did worse than predicting no change. They are those of ideal, clean faces, and can be many times the measured ones, above all on diamond, SiC and nitrides. Our DFT code often warns that a k-mesh, which is shifted off Γ, lacks the crystal's symmetry. For 107 bulk crystals with that warning, the HSE06 gaps were within 0.1 eV of VASP's. Its effect on the slabs is untested.", "warnings": ["Nothing tests how far the two crystals would react in time, or whether this interface could be grown. Other faces, endings or oxygen contents can give very different values."], "caution": "Some of these results are doubtful; see the notes after them.", "substrate": {"formula": "InSb", "space_group": "F-43m", "lattice_lengths_A": [6.528, 6.528, 6.528], "face": "(110)", "cells_in_the_ending": 1, "outer_planes_before_relaxing": "InSb, InSb at 2.3 Å", "on_the_relaxed_bare_face": "each element's outermost atom lies at a depth of 0.0 Å for Sb and 0.8 Å for In", "hse06_gap_eV": 0.06, "r2scan_rvv10_gap_without_spin_orbit_coupling_eV": 0.09, "spin_orbit_coupling_included": true, "bare_ionisation_energy_eV": 4.56, "bare_electron_affinity_eV": 4.5}, "film": {"formula": "TaN", "space_group": "P-62m", "lattice_lengths_A": [5.193, 5.193, 2.905], "face": "(10-10)", "cells_in_the_ending": 1, "outer_planes_before_relaxing": "TaN, TaN at 1.4 Å, TaN at 3.0 Å", "on_the_relaxed_bare_face": "each element's outermost atom lies at a depth of 0.0 Å for Ta and 0.1 Å for N", "note": "The lattice lengths are the unstrained crystal's, and the bare levels the strained film's.", "bare_work_function_eV": 4.41}, "fit": "8 cells of TaN(10-10) on 4 of InSb(110), in 120.5 Å² and 224 atoms; the film is strained by +3.9% and −3.9% in the plane and +0.5% along its normal", "values": {"electron_barrier_eV": -0.14, "hole_barrier_eV": 0.2, "work_of_separation_J_per_m2": 1.72, "shortest_distance_across_A": 2.27, "interface_dipole_eV": 0.05}, "standard_errors": {"electron_barrier_eV": 0.2, "hole_barrier_eV": 0.2, "interface_dipole_eV": 0.2}, "definitions": {"electron_barrier_eV": "The substrate's conduction edge less the Fermi level.", "hole_barrier_eV": "The Fermi level less the substrate's valence edge.", "work_of_separation_J_per_m2": "The energy to part the interface into two relaxed slabs, with the film still strained.", "shortest_distance_across_A": "The shortest distance between an atom of the substrate and one of the film.", "interface_dipole_eV": "How far joining raises the film's levels against the substrate's, from where a common vacuum level puts them.", "standard_errors": "Rough allowances for tied endings, a field in a slab, charge in r²SCAN's bands or a semimetal's gap on the k-mesh. They aren't statistical, and leave out the method's own error."}, "search": ["the learned potential PET-MAD, with D3's dispersion, relaxed 48 placings of 3 pairs of endings, and has a work of separation of 1.76 J/m² for this one", "InSb ends, before relaxing and in one cell of its face, in InSb, InSb at 2.3 Å", "TaN ends, before relaxing and in one cell of its face, in TaN, TaN at 1.4 Å, TaN at 3.0 Å"], "other_endings": null, "bonding": "shortest distance across 2.27 Å (N–Sb, the film's atom first); contacts within 1.17 times their covalent radii and 0.7 Å of both atoms' shortest: N–Sb 0.8 per nm² at 2.27 Å, Ta–Sb 5.8 per nm² at 2.83–2.91 Å, Ta–In 5.8 per nm² at 2.85–3.07 Å", "structure": {"cell_A": [[4.616, 6.528, 0.0], [-13.847, 6.528, 0.0], [0.0, 0.0, 50.4]], "symbols": "In Sb In Sb In Sb In Sb In Sb In Sb In Sb In Sb In Sb In Sb In Sb In Sb In Sb In Sb In Sb In Sb In Sb In Sb In Sb In Sb In Sb In Sb In Sb In Sb In Sb In Sb In Sb In Sb In Sb In Sb In Sb In Sb In Sb In Sb In Sb In Sb In Sb In Sb In Sb In Sb Ta N Ta N N Ta Ta N Ta N N Ta Ta N Ta N N Ta Ta N Ta N N Ta Ta N Ta N N Ta Ta N Ta N N Ta Ta N Ta N N Ta Ta N Ta N N Ta Ta N Ta N N Ta Ta N Ta N N Ta Ta N Ta N N Ta Ta N Ta N N Ta Ta N Ta N N Ta Ta N Ta N N Ta Ta N Ta N N Ta Ta N Ta N N Ta Ta N Ta N N Ta Ta N Ta N N Ta Ta N Ta N N Ta Ta N Ta N N Ta Ta N Ta N N Ta Ta N Ta N N Ta Ta N Ta N N Ta Ta N Ta N N Ta", "substrate_atoms": 80, "positions_from_the_learned_potential_A": [[-6.93, 10.26, 8.4], [-9.23, 11.63, 7.58], [-9.22, 6.47, 10.08], [-6.92, 8.11, 10.17], [-6.92, 9.79, 12.45], [-9.23, 11.42, 12.45], [-9.23, 6.53, 14.76], [-6.92, 8.16, 14.76], [-6.92, 9.79, 17.06], [-9.23, 11.42, 17.06], [-9.23, 6.53, 19.37], [-6.92, 8.16, 19.37], [-6.92, 9.79, 21.68], [-9.23, 11.42, 21.68], [-9.23, 6.53, 23.99], [-6.92, 8.16, 23.99], [-6.93, 9.96, 26.16], [-9.2, 11.6, 26.42], [-8.56, 6.58, 28.55], [-6.52, 8.63, 28.57], [-6.93, 3.73, 8.4], [-9.23, 5.1, 7.58], [-4.61, 6.47, 10.08], [-2.3, 8.11, 10.17], [-2.31, 9.79, 12.45], [-9.23, 4.9, 12.45], [-4.62, 6.53, 14.76], [-2.31, 8.16, 14.76], [-2.31, 9.79, 17.06], [-9.23, 4.9, 17.06], [-4.62, 6.53, 19.37], [-2.31, 8.16, 19.37], [-2.31, 9.79, 21.68], [-9.23, 4.9, 21.68], [-4.62, 6.53, 23.99], [-2.31, 8.16, 23.99], [-6.96, 3.34, 26.23], [-9.2, 5.01, 26.26], [-4.3, 6.58, 28.29], [-6.81, 3.37, 29.25], [2.3, 3.73, 8.4], [0.0, 5.1, 7.58], [-9.22, 13.0, 10.08], [-11.53, 8.11, 10.17], [-11.54, 9.79, 12.45], [0.0, 4.9, 12.45], [0.0, 0.0, 14.76], [-11.54, 8.16, 14.76], [-11.54, 9.79, 17.06], [0.0, 4.9, 17.06], [0.0, 0.0, 19.37], [-11.54, 8.16, 19.37], [-11.54, 9.79, 21.68], [0.0, 4.9, 21.68], [0.0, 0.0, 23.99], [-11.54, 8.16, 23.99], [2.34, 3.36, 26.27], [-0.21, 4.59, 26.31], [-13.65, 6.59, 28.89], [-10.97, 8.26, 28.53], [-2.31, 3.73, 8.4], [-4.62, 5.1, 7.58], [0.01, 6.47, 10.08], [-2.3, 1.58, 10.17], [-2.31, 3.26, 12.45], [-4.62, 4.9, 12.45], [0.0, 6.53, 14.76], [-2.31, 1.63, 14.76], [-2.31, 3.26, 17.06], [-4.62, 4.9, 17.06], [0.0, 6.53, 19.37], [-2.31, 1.63, 19.37], [-2.31, 3.26, 21.68], [-4.62, 4.9, 21.68], [0.0, 6.53, 23.99], [-2.31, 1.63, 23.99], [-2.49, 2.85, 26.52], [-4.55, 4.8, 26.15], [-1.01, 5.21, 28.93], [1.73, 7.08, 28.34], [-11.19, 9.23, 42.82], [2.25, 4.53, 42.66], [-12.04, 6.36, 41.31], [-10.98, 8.36, 41.07], [2.3, 4.25, 40.0], [1.22, 2.34, 39.75], [-10.6, 6.79, 38.23], [-11.06, 8.73, 38.26], [1.22, 2.31, 36.73], [2.31, 4.22, 36.45], [-10.97, 8.3, 35.49], [0.65, 4.75, 35.2], [-11.18, 9.21, 33.69], [2.21, 4.64, 33.69], [-12.04, 6.38, 32.19], [-10.96, 8.28, 31.89], [2.3, 4.22, 30.95], [1.23, 2.37, 30.77], [-8.31, 10.05, 42.82], [-8.71, 11.88, 42.66], [-9.16, 7.18, 41.31], [-8.09, 9.17, 41.07], [-8.66, 11.59, 40.0], [-9.74, 9.68, 39.75], [-7.72, 7.61, 38.23], [-8.17, 9.55, 38.26], [-9.74, 9.66, 36.73], [-8.66, 11.56, 36.45], [-8.09, 9.13, 35.48], [3.53, 5.57, 35.2], [-8.29, 10.02, 33.67], [-8.75, 11.97, 33.68], [-9.18, 7.19, 32.22], [-8.08, 9.11, 31.83], [-8.67, 11.56, 30.83], [-9.8, 9.72, 30.77], [-0.23, 1.89, 42.82], [-0.64, 3.72, 42.66], [3.54, 5.54, 41.31], [-0.01, 1.01, 41.07], [-0.58, 3.43, 40.0], [-1.67, 1.52, 39.75], [-8.87, 12.5, 38.23], [-0.09, 1.39, 38.26], [-1.66, 1.5, 36.73], [-0.58, 3.4, 36.45], [-0.0, 0.96, 35.48], [-2.23, 3.94, 35.2], [-0.2, 1.88, 33.68], [-0.66, 3.84, 33.68], [3.53, 5.57, 32.17], [0.01, 0.95, 31.87], [-0.57, 3.43, 30.86], [-1.68, 1.6, 30.75], [1.5, 7.6, 42.82], [-3.52, 2.9, 42.66], [0.65, 4.73, 41.31], [1.72, 6.73, 41.07], [-3.47, 2.62, 40.0], [0.06, 7.23, 39.75], [2.09, 5.16, 38.23], [1.64, 7.1, 38.26], [0.07, 7.21, 36.73], [-3.46, 2.58, 36.45], [1.73, 6.67, 35.48], [-5.12, 3.12, 35.21], [1.54, 7.57, 33.69], [-3.52, 3.01, 33.72], [0.67, 4.76, 32.15], [1.75, 6.68, 31.86], [-3.46, 2.62, 30.99], [0.12, 7.33, 30.75], [-4.27, 5.97, 42.82], [-4.67, 7.8, 42.66], [-5.12, 3.1, 41.31], [-4.05, 5.09, 41.07], [-4.62, 7.51, 40.0], [-5.7, 5.6, 39.75], [-3.68, 3.53, 38.23], [-4.13, 5.47, 38.26], [-5.7, 5.58, 36.73], [-4.62, 7.48, 36.45], [-4.04, 5.04, 35.48], [-6.28, 8.03, 35.23], [-4.24, 5.95, 33.71], [-4.71, 7.9, 33.75], [-5.07, 3.11, 32.23], [-4.01, 5.04, 31.88], [-4.63, 7.48, 31.06], [-5.72, 5.64, 30.86], [-1.39, 6.78, 42.82], [-1.79, 8.61, 42.66], [-2.23, 3.91, 41.31], [-1.17, 5.91, 41.07], [-1.74, 8.33, 40.0], [-2.82, 6.42, 39.75], [-0.79, 4.34, 38.23], [-1.25, 6.29, 38.26], [-2.82, 6.39, 36.73], [-1.73, 8.29, 36.45], [-1.15, 5.85, 35.49], [-3.39, 8.83, 35.22], [-1.35, 6.76, 33.69], [-1.81, 8.7, 33.72], [-2.23, 3.94, 32.16], [-1.13, 5.88, 31.86], [-1.75, 8.34, 30.88], [-2.85, 6.48, 30.77], [-7.15, 5.15, 42.82], [-7.56, 6.98, 42.66], [-3.39, 8.81, 41.31], [-6.94, 4.28, 41.07], [-7.51, 6.7, 40.0], [-8.59, 4.78, 39.75], [-1.95, 9.24, 38.23], [-7.02, 4.65, 38.26], [-8.59, 4.76, 36.73], [-7.5, 6.66, 36.45], [-6.92, 4.22, 35.49], [-9.17, 7.21, 35.22], [-7.13, 5.16, 33.73], [-7.61, 7.12, 33.74], [-3.4, 8.82, 32.24], [-6.88, 4.18, 32.0], [-7.5, 6.63, 31.08], [-8.58, 4.81, 30.87], [-5.42, 10.86, 42.82], [-10.44, 6.17, 42.66], [-6.27, 7.99, 41.31], [-5.21, 9.99, 41.07], [-10.39, 5.88, 40.0], [-6.86, 10.49, 39.75], [-4.83, 8.42, 38.23], [-5.29, 10.37, 38.26], [-6.85, 10.47, 36.73], [-10.39, 5.85, 36.45], [-5.19, 9.94, 35.49], [-12.05, 6.38, 35.2], [-5.42, 10.84, 33.7], [-10.49, 6.27, 33.72], [-6.27, 8.01, 32.23], [-5.18, 9.9, 31.88], [-10.42, 5.8, 30.97], [-6.84, 10.51, 30.77]], "relaxed_positions_A": [[-6.93, 10.26, 8.4], [-9.23, 11.63, 7.58], [-9.22, 6.47, 10.08], [-6.92, 8.11, 10.17], [-6.92, 9.79, 12.45], [-9.23, 11.42, 12.45], [-9.23, 6.53, 14.76], [-6.92, 8.16, 14.76], [-6.92, 9.79, 17.06], [-9.23, 11.42, 17.06], [-9.23, 6.53, 19.37], [-6.92, 8.16, 19.37], [-6.92, 9.79, 21.68], [-9.23, 11.42, 21.68], [-9.23, 6.53, 23.99], [-6.92, 8.16, 23.99], [-6.98, 9.93, 26.2], [-9.2, 11.65, 26.46], [-8.48, 6.69, 28.47], [-6.38, 8.72, 28.66], [-6.93, 3.73, 8.4], [-9.23, 5.1, 7.58], [-4.61, 6.47, 10.08], [-2.3, 8.11, 10.17], [-2.31, 9.79, 12.45], [-9.23, 4.9, 12.45], [-4.62, 6.53, 14.76], [-2.31, 8.16, 14.76], [-2.31, 9.79, 17.06], [-9.23, 4.9, 17.06], [-4.62, 6.53, 19.37], [-2.31, 8.16, 19.37], [-2.31, 9.79, 21.68], [-9.23, 4.9, 21.68], [-4.62, 6.53, 23.99], [-2.31, 8.16, 23.99], [-7.02, 3.3, 26.24], [-9.25, 4.98, 26.27], [-4.23, 6.44, 28.31], [-6.66, 3.46, 29.25], [2.3, 3.73, 8.4], [0.0, 5.1, 7.58], [-9.22, 13.0, 10.08], [-11.53, 8.11, 10.17], [-11.54, 9.79, 12.45], [0.0, 4.9, 12.45], [0.0, 0.0, 14.76], [-11.54, 8.16, 14.76], [-11.54, 9.79, 17.06], [0.0, 4.9, 17.06], [0.0, 0.0, 19.37], [-11.54, 8.16, 19.37], [-11.54, 9.79, 21.68], [0.0, 4.9, 21.68], [0.0, 0.0, 23.99], [-11.54, 8.16, 23.99], [2.35, 3.4, 26.3], [-0.23, 4.63, 26.2], [-13.6, 6.69, 28.93], [-10.92, 8.27, 28.52], [-2.31, 3.73, 8.4], [-4.62, 5.1, 7.58], [0.01, 6.47, 10.08], [-2.3, 1.58, 10.17], [-2.31, 3.26, 12.45], [-4.62, 4.9, 12.45], [0.0, 6.53, 14.76], [-2.31, 1.63, 14.76], [-2.31, 3.26, 17.06], [-4.62, 4.9, 17.06], [0.0, 6.53, 19.37], [-2.31, 1.63, 19.37], [-2.31, 3.26, 21.68], [-4.62, 4.9, 21.68], [0.0, 6.53, 23.99], [-2.31, 1.63, 23.99], [-2.48, 2.9, 26.5], [-4.62, 4.75, 26.14], [-1.12, 6.07, 28.41], [1.77, 7.19, 28.31], [-11.14, 9.31, 42.78], [2.3, 4.62, 42.62], [-11.99, 6.44, 41.27], [-10.92, 8.44, 41.03], [2.35, 4.33, 39.96], [1.27, 2.42, 39.71], [-10.55, 6.87, 38.19], [-11.0, 8.82, 38.22], [1.27, 2.4, 36.7], [2.36, 4.3, 36.41], [-10.92, 8.38, 35.45], [0.7, 4.84, 35.18], [-11.13, 9.31, 33.65], [2.26, 4.74, 33.68], [-11.99, 6.47, 32.19], [-10.91, 8.35, 31.87], [2.33, 4.27, 30.94], [1.25, 2.41, 30.75], [-8.26, 10.13, 42.78], [-8.66, 11.96, 42.62], [-9.1, 7.26, 41.27], [-8.04, 9.26, 41.03], [-8.61, 11.67, 39.96], [-9.69, 9.76, 39.71], [-7.66, 7.69, 38.19], [-8.12, 9.63, 38.22], [-9.69, 9.74, 36.7], [-8.6, 11.64, 36.41], [-8.03, 9.2, 35.46], [3.58, 5.65, 35.17], [-8.25, 10.11, 33.65], [-8.71, 12.07, 33.67], [-9.12, 7.28, 32.23], [-8.06, 9.17, 31.85], [-8.64, 11.62, 30.85], [-9.76, 9.77, 30.73], [-0.18, 1.97, 42.78], [-0.58, 3.8, 42.62], [3.59, 5.63, 41.27], [0.04, 1.1, 41.03], [-0.53, 3.51, 39.96], [-1.61, 1.6, 39.71], [-8.82, 12.59, 38.19], [-0.04, 1.47, 38.22], [-1.61, 1.58, 36.7], [-0.53, 3.48, 36.41], [0.05, 1.03, 35.46], [-2.18, 4.03, 35.18], [-0.16, 1.97, 33.66], [-0.61, 3.93, 33.68], [3.57, 5.65, 32.17], [0.06, 1.0, 31.89], [-0.53, 3.45, 30.93], [-1.61, 1.65, 30.73], [1.55, 7.68, 42.78], [-3.47, 2.99, 42.62], [0.7, 4.81, 41.27], [1.77, 6.81, 41.03], [-3.42, 2.7, 39.96], [0.12, 7.31, 39.71], [2.14, 5.24, 38.19], [1.69, 7.19, 38.22], [0.12, 7.29, 36.7], [-3.41, 2.67, 36.41], [1.79, 6.75, 35.45], [-5.07, 3.21, 35.18], [1.58, 7.68, 33.64], [-3.49, 3.11, 33.7], [0.7, 4.84, 32.17], [1.8, 6.73, 31.84], [-3.41, 2.69, 30.98], [0.16, 7.39, 30.72], [-4.22, 6.05, 42.78], [-4.62, 7.88, 42.62], [-5.07, 3.18, 41.27], [-4.0, 5.18, 41.03], [-4.57, 7.59, 39.96], [-5.65, 5.68, 39.71], [-3.62, 3.61, 38.19], [-4.08, 5.55, 38.22], [-5.65, 5.66, 36.7], [-4.57, 7.56, 36.41], [-3.98, 5.12, 35.46], [-6.23, 8.12, 35.19], [-4.19, 6.06, 33.67], [-4.65, 8.01, 33.72], [-5.03, 3.23, 32.22], [-3.95, 5.11, 31.87], [-4.56, 7.56, 31.05], [-5.67, 5.71, 30.81], [-1.33, 6.87, 42.78], [-1.74, 8.7, 42.62], [-2.18, 4.0, 41.27], [-1.12, 5.99, 41.03], [-1.69, 8.41, 39.96], [-2.77, 6.5, 39.71], [-0.74, 4.43, 38.19], [-1.2, 6.37, 38.22], [-2.76, 6.47, 36.7], [-1.68, 8.38, 36.41], [-1.1, 5.93, 35.46], [-3.34, 8.93, 35.18], [-1.31, 6.86, 33.66], [-1.76, 8.81, 33.68], [-2.17, 4.03, 32.18], [-1.07, 5.95, 31.85], [-1.68, 8.44, 30.88], [-2.77, 6.54, 30.75], [-7.1, 5.23, 42.78], [-7.51, 7.07, 42.62], [-3.33, 8.89, 41.27], [-6.89, 4.36, 41.03], [-7.46, 6.78, 39.96], [-8.54, 4.87, 39.71], [-1.89, 9.32, 38.19], [-6.96, 4.74, 38.22], [-8.53, 4.84, 36.7], [-7.45, 6.75, 36.41], [-6.87, 4.3, 35.47], [-9.12, 7.3, 35.19], [-7.08, 5.25, 33.69], [-7.55, 7.21, 33.72], [-3.35, 8.91, 32.2], [-6.85, 4.28, 31.96], [-7.44, 6.72, 31.08], [-8.52, 4.91, 30.82], [-5.37, 10.94, 42.78], [-10.39, 6.25, 42.62], [-6.22, 8.07, 41.27], [-5.15, 10.07, 41.03], [-10.34, 5.96, 39.96], [-6.81, 10.58, 39.71], [-4.78, 8.51, 38.19], [-5.23, 10.45, 38.22], [-6.8, 10.55, 36.7], [-10.33, 5.93, 36.41], [-5.14, 10.02, 35.46], [-12.0, 6.47, 35.18], [-5.37, 10.93, 33.66], [-10.44, 6.37, 33.7], [-6.23, 8.1, 32.21], [-5.13, 9.98, 31.87], [-10.37, 5.86, 30.96], [-6.83, 10.57, 30.77]], "largest_force_eV_per_A": 0.046}, "notes_on_the_results": {"warnings": ["Spin–orbit coupling may close or invert InSb's gap, so its edges may be out by a few tenths of an eV.", "The Fermi level has reached r²SCAN's own conduction band, whose carriers hold it back, so the barriers are less sure. The edges are read just behind the relaxed atoms.", "A negative barrier's size isn't reliable, since the edges were corrected after the charge had settled, and the k-mesh misses the band's extremum. It means that there is little or no barrier, and that the other is about the gap.", "The joined cell has rearranged, moving an atom of Sb in InSb by 2.0 Å, and another search could end elsewhere.", "The crystals have begun to react or mix, and the values include that. These atoms have lost at least half of their shortest bonds to their own crystal, and are bonded to the other: 1 Sb of InSb (from In to N).", "The comparison with measurements ranked the pairs of endings by their works of separation less the learned potential's costs of cutting their faces, and wasn't repeated with this ranking.", "The comparison with measurements had no search of the whole zone, and took every spin–orbit shift from r²SCAN, so it doesn't test how the edges of InSb are found here."], "why_null": "Values of other_endings that aren't known to be sound are left out."}, "run_times": ["structure search with the learned potential PET-MAD and D3 (224 atoms): 333 s on 16 vCPUs (Intel Xeon).", "r²SCAN+rVV10 potentials and edges of a bulk crystal in our DFT code (2 atoms): 5 s on 16 vCPUs (AMD EPYC).", "HSE06 band edges of a bulk crystal in our DFT code (2 atoms): 6 s on 16 vCPUs (AMD EPYC).", "r²SCAN+rVV10 relaxation of a slab in our DFT code, 7 runs (80 to 224 atoms): 185 to 2,851 s each on 16 vCPUs (Intel Xeon).", "r²SCAN+rVV10 single point of a slab in our DFT code, 3 runs (224 atoms): 270 to 357 s each on 60 vCPUs (AMD EPYC, Intel Xeon).", "r²SCAN+rVV10 single point of a slab in our DFT code, 4 runs (80 to 144 atoms): 103 to 392 s each on 16 vCPUs (Intel Xeon).", "r²SCAN+rVV10 single points of two or three slabs that differ in their far faces, for the ranking, in our DFT code, 2 runs (18 to 24 atoms): 55 to 133 s each on 16 vCPUs (Intel Xeon).", "HSE06 band edges of InSb, at listed points and over the zone, in our DFT code (2 atoms): 8 s on 16 vCPUs (AMD EPYC).", "HSE06 band edges of InSb over the zone, without and with spin–orbit coupling, each started from r²SCAN, in our DFT code (2 atoms): 74 s on 16 vCPUs (Intel Xeon)."]}